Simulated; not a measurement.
{"series": "Selective deposition: NiCp₂ [bis(cyclopentadienyl)nickel] on a layer of SiMe₃(NMe₂) [(dimethylamino)trimethylsilane] on each surface", "what_changes": "the surface", "about": "These values are gathered from the members' own records, and the series may have further members that aren't given here. A pair of members is compared in the methods that have both. The methods disagree on it if two put it in opposite orders, each by more than any stated margin, and it's otherwise too close to tell if one is within that margin. Signs are counted likewise. A percentage is null where the mean size is within the margin. Agreement between methods doesn't show that they're right.", "quantities": [{"quantity": "the whole precursor's adsorption energy on the full layer, in eV", "methods_and_checks": ["Plane-wave PAW DFT on slabs in the DFT code. Learned potentials proposed the structures, r²SCAN+rVV10 converged them, and any other method is a single point on those. Energies have no zero-point terms. Each member has the fastest of its searched reactions, by transition-state theory at 250 °C and 10 Pa, so the sort can change along the series. A product can fall back until its by-product leaves, or until a further step uses it up, which is assumed to take a second. An H atom that splits off an arriving molecule on a metal is assumed not to return. The layer is one packing in a small periodic cell, on an ideal slab, and a missing molecule repeats in every cell. A real layer has a range of gaps, and boundaries and dirt, and can spread aside to make room. A co-reactant can also change it, as by hydrolysing a silane's remaining ligands. So these numbers don't say whether a real film grows. No barrier in a layer has been checked against a measurement. Forty cases on layers were searched again, from another seed and with twice the effort. In r²SCAN+rVV10, 76 bound states moved by 0.06 eV on average (5% of the binding), and three were lower by 0.2 to 0.9 eV. 126 reactions' tops moved by 0.15 eV (13% of their mean distance from the gas's level): 12 were lower by 0.2 to 1.3 eV, and 14 higher by 0.2 to 1.0. So the fastest rate at 250 °C moved over a hundredfold on 17 of 75 faces. Both searches share their potentials and their rules for sites, and can miss the same path. These are calculated steps on ideal slabs, and no forecast of whether or where a film grows, even where the methods agree. A rule that we built on such steps called 22 of 50 published cases of selective deposition rightly (44%), where always saying “no selectivity” gets 25."], "members": [{"member": "amorphous SiO₂ with 4.1 OH per nm²", "r²SCAN+rVV10": -0.55, "rev-vdW-DF2": -0.48, "optB88-vdW": -0.75, "HSE06-D3(BJ)": -0.58}, {"member": "bare Ru(0001)", "r²SCAN+rVV10": -0.52, "rev-vdW-DF2": -0.43, "optB88-vdW": -0.61}, {"member": "methylated amorphous SiO₂ (a model of SiOCH), with 2.8 Si–CH₃ and 1.4 OH per nm²", "r²SCAN+rVV10": -0.58, "rev-vdW-DF2": -0.53, "optB88-vdW": -0.76, "HSE06-D3(BJ)": -0.66}], "agreement": {"margin": 0.1, "all methods": {"on_each_member's_sign": {"agree": 3, "disagree": 0}, "on_each_pair's_order": {"agree": 0, "disagree": 0, "too_close_to_tell": 3}}, "rev-vdW-DF2 against r²SCAN+rVV10": {"on_each_member's_sign": {"agree": 3, "disagree": 0}, "on_each_pair's_order": {"agree": 0, "disagree": 0, "too_close_to_tell": 3}, "mean_difference": 0.07, "mean_absolute_difference_as_percent_of_the_mean_size": 12.7, "mean_absolute_difference_in_changes_between_members_as_percent_of_their_mean_size": null}, "optB88-vdW against r²SCAN+rVV10": {"on_each_member's_sign": {"agree": 3, "disagree": 0}, "on_each_pair's_order": {"agree": 0, "disagree": 0, "too_close_to_tell": 3}, "mean_difference": -0.157, "mean_absolute_difference_as_percent_of_the_mean_size": 28.5, "mean_absolute_difference_in_changes_between_members_as_percent_of_their_mean_size": null}, "HSE06-D3(BJ) against r²SCAN+rVV10": {"on_each_member's_sign": {"agree": 2, "disagree": 0}, "on_each_pair's_order": {"agree": 0, "disagree": 0, "too_close_to_tell": 1}, "mean_difference": -0.055, "mean_absolute_difference_as_percent_of_the_mean_size": 9.7, "mean_absolute_difference_in_changes_between_members_as_percent_of_their_mean_size": null}}}, {"quantity": "the energy of the fastest reaction's top on the full layer, from the reactants, in eV", "methods_and_checks": ["Plane-wave PAW DFT on slabs in the DFT code. Learned potentials proposed the structures, r²SCAN+rVV10 converged them, and any other method is a single point on those. Energies have no zero-point terms. Each member has the fastest of its searched reactions, by transition-state theory at 250 °C and 10 Pa, so the sort can change along the series. A product can fall back until its by-product leaves, or until a further step uses it up, which is assumed to take a second. An H atom that splits off an arriving molecule on a metal is assumed not to return. The layer is one packing in a small periodic cell, on an ideal slab, and a missing molecule repeats in every cell. A real layer has a range of gaps, and boundaries and dirt, and can spread aside to make room. A co-reactant can also change it, as by hydrolysing a silane's remaining ligands. So these numbers don't say whether a real film grows. No barrier in a layer has been checked against a measurement. Forty cases on layers were searched again, from another seed and with twice the effort. In r²SCAN+rVV10, 76 bound states moved by 0.06 eV on average (5% of the binding), and three were lower by 0.2 to 0.9 eV. 126 reactions' tops moved by 0.15 eV (13% of their mean distance from the gas's level): 12 were lower by 0.2 to 1.3 eV, and 14 higher by 0.2 to 1.0. So the fastest rate at 250 °C moved over a hundredfold on 17 of 75 faces. Both searches share their potentials and their rules for sites, and can miss the same path. These are calculated steps on ideal slabs, and no forecast of whether or where a film grows, even where the methods agree. A rule that we built on such steps called 22 of 50 published cases of selective deposition rightly (44%), where always saying “no selectivity” gets 25."], "members": [{"member": "amorphous SiO₂ with 4.1 OH per nm²", "note": "O–H* + NiCp₂ → O–Ni(C₅H₅)* + CpH.", "r²SCAN+rVV10": 2.22, "rev-vdW-DF2": 2.46, "optB88-vdW": 2.02, "HSE06-D3(BJ)": 2.27}, {"member": "bare Ru(0001)", "note": "NiCp₂ → C₁₀H₉Ni* + H*, by C–H scission. Its top is a constrained structure, and no saddle. Somewhere on its path inhibitors have moved across the face, with no barrier calculated for that.", "r²SCAN+rVV10": 0.2, "rev-vdW-DF2": 0.31, "optB88-vdW": -0.09}, {"member": "methylated amorphous SiO₂ (a model of SiOCH), with 2.8 Si–CH₃ and 1.4 OH per nm²", "note": "O–H* + NiCp₂ → O–Ni(C₅H₅)* + CpH.", "r²SCAN+rVV10": 0.99, "rev-vdW-DF2": 0.77, "optB88-vdW": 0.46, "HSE06-D3(BJ)": 1.16}], "agreement": {"margin": 0.1, "all methods": {"on_each_member's_sign": {"agree": 2, "disagree": 0, "too_close_to_tell": 1}, "on_each_pair's_order": {"agree": 3, "disagree": 0}}, "rev-vdW-DF2 against r²SCAN+rVV10": {"on_each_member's_sign": {"agree": 3, "disagree": 0}, "on_each_pair's_order": {"agree": 3, "disagree": 0}, "mean_difference": 0.0433, "mean_absolute_difference_as_percent_of_the_mean_size": 16.7, "mean_absolute_difference_in_changes_between_members_as_percent_of_their_mean_size": 22.8}, "optB88-vdW against r²SCAN+rVV10": {"on_each_member's_sign": {"agree": 2, "disagree": 0, "too_close_to_tell": 1}, "on_each_pair's_order": {"agree": 3, "disagree": 0}, "mean_difference": -0.34, "mean_absolute_difference_as_percent_of_the_mean_size": 29.9, "mean_absolute_difference_in_changes_between_members_as_percent_of_their_mean_size": 16.3}, "HSE06-D3(BJ) against r²SCAN+rVV10": {"on_each_member's_sign": {"agree": 2, "disagree": 0}, "on_each_pair's_order": {"agree": 1, "disagree": 0}, "mean_difference": 0.11, "mean_absolute_difference_as_percent_of_the_mean_size": 6.9, "mean_absolute_difference_in_changes_between_members_as_percent_of_their_mean_size": 9.8}}}, {"quantity": "the whole precursor's adsorption energy on the layer with one molecule missing, in eV", "methods_and_checks": ["Plane-wave PAW DFT on slabs in the DFT code. Learned potentials proposed the structures, r²SCAN+rVV10 converged them, and any other method is a single point on those. Energies have no zero-point terms. Each member has the fastest of its searched reactions, by transition-state theory at 250 °C and 10 Pa, so the sort can change along the series. A product can fall back until its by-product leaves, or until a further step uses it up, which is assumed to take a second. An H atom that splits off an arriving molecule on a metal is assumed not to return. The layer is one packing in a small periodic cell, on an ideal slab, and a missing molecule repeats in every cell. A real layer has a range of gaps, and boundaries and dirt, and can spread aside to make room. A co-reactant can also change it, as by hydrolysing a silane's remaining ligands. So these numbers don't say whether a real film grows. No barrier in a layer has been checked against a measurement. Forty cases on layers were searched again, from another seed and with twice the effort. In r²SCAN+rVV10, 76 bound states moved by 0.06 eV on average (5% of the binding), and three were lower by 0.2 to 0.9 eV. 126 reactions' tops moved by 0.15 eV (13% of their mean distance from the gas's level): 12 were lower by 0.2 to 1.3 eV, and 14 higher by 0.2 to 1.0. So the fastest rate at 250 °C moved over a hundredfold on 17 of 75 faces. Both searches share their potentials and their rules for sites, and can miss the same path. These are calculated steps on ideal slabs, and no forecast of whether or where a film grows, even where the methods agree. A rule that we built on such steps called 22 of 50 published cases of selective deposition rightly (44%), where always saying “no selectivity” gets 25."], "members": [{"member": "amorphous SiO₂ with 4.1 OH per nm²", "r²SCAN+rVV10": -0.69, "rev-vdW-DF2": -0.63, "optB88-vdW": -0.9, "HSE06-D3(BJ)": -0.76, "ωB97M-V": -0.77}, {"member": "bare Ru(0001)", "r²SCAN+rVV10": -3.59, "rev-vdW-DF2": -3.53, "optB88-vdW": -3.26}], "agreement": {"margin": 0.1, "all methods": {"on_each_member's_sign": {"agree": 2, "disagree": 0}, "on_each_pair's_order": {"agree": 1, "disagree": 0}}, "rev-vdW-DF2 against r²SCAN+rVV10": {"on_each_member's_sign": {"agree": 2, "disagree": 0}, "on_each_pair's_order": {"agree": 1, "disagree": 0}, "mean_difference": 0.06, "mean_absolute_difference_as_percent_of_the_mean_size": 2.8, "mean_absolute_difference_in_changes_between_members_as_percent_of_their_mean_size": 0.0}, "optB88-vdW against r²SCAN+rVV10": {"on_each_member's_sign": {"agree": 2, "disagree": 0}, "on_each_pair's_order": {"agree": 1, "disagree": 0}, "mean_difference": 0.06, "mean_absolute_difference_as_percent_of_the_mean_size": 12.6, "mean_absolute_difference_in_changes_between_members_as_percent_of_their_mean_size": 18.6}}}, {"quantity": "the energy of the fastest reaction's top on the layer with one molecule missing, from the reactants, in eV", "methods_and_checks": ["Plane-wave PAW DFT on slabs in the DFT code. Learned potentials proposed the structures, r²SCAN+rVV10 converged them, and any other method is a single point on those. Energies have no zero-point terms. Each member has the fastest of its searched reactions, by transition-state theory at 250 °C and 10 Pa, so the sort can change along the series. A product can fall back until its by-product leaves, or until a further step uses it up, which is assumed to take a second. An H atom that splits off an arriving molecule on a metal is assumed not to return. The layer is one packing in a small periodic cell, on an ideal slab, and a missing molecule repeats in every cell. A real layer has a range of gaps, and boundaries and dirt, and can spread aside to make room. A co-reactant can also change it, as by hydrolysing a silane's remaining ligands. So these numbers don't say whether a real film grows. No barrier in a layer has been checked against a measurement. Forty cases on layers were searched again, from another seed and with twice the effort. In r²SCAN+rVV10, 76 bound states moved by 0.06 eV on average (5% of the binding), and three were lower by 0.2 to 0.9 eV. 126 reactions' tops moved by 0.15 eV (13% of their mean distance from the gas's level): 12 were lower by 0.2 to 1.3 eV, and 14 higher by 0.2 to 1.0. So the fastest rate at 250 °C moved over a hundredfold on 17 of 75 faces. Both searches share their potentials and their rules for sites, and can miss the same path. These are calculated steps on ideal slabs, and no forecast of whether or where a film grows, even where the methods agree. A rule that we built on such steps called 22 of 50 published cases of selective deposition rightly (44%), where always saying “no selectivity” gets 25."], "members": [{"member": "amorphous SiO₂ with 4.1 OH per nm²", "note": "O–H* + NiCp₂ → O–Ni(C₅H₅)* + CpH.", "r²SCAN+rVV10": 0.57, "rev-vdW-DF2": 0.77, "optB88-vdW": 0.38, "HSE06-D3(BJ)": 0.68, "ωB97M-V": 0.58}, {"member": "bare Ru(0001)", "note": "NiCp₂ → C₁₀H₉Ni* + H*, by C–H scission.", "r²SCAN+rVV10": -2.35, "rev-vdW-DF2": -2.34, "optB88-vdW": -2.18}], "agreement": {"margin": 0.1, "all methods": {"on_each_member's_sign": {"agree": 2, "disagree": 0}, "on_each_pair's_order": {"agree": 1, "disagree": 0}}, "rev-vdW-DF2 against r²SCAN+rVV10": {"on_each_member's_sign": {"agree": 2, "disagree": 0}, "on_each_pair's_order": {"agree": 1, "disagree": 0}, "mean_difference": 0.105, "mean_absolute_difference_as_percent_of_the_mean_size": 7.2, "mean_absolute_difference_in_changes_between_members_as_percent_of_their_mean_size": 6.5}, "optB88-vdW against r²SCAN+rVV10": {"on_each_member's_sign": {"agree": 2, "disagree": 0}, "on_each_pair's_order": {"agree": 1, "disagree": 0}, "mean_difference": -0.01, "mean_absolute_difference_as_percent_of_the_mean_size": 12.3, "mean_absolute_difference_in_changes_between_members_as_percent_of_their_mean_size": 12.3}}}]}